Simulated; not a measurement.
{"material": "P4₂/nmc ZrO₂(001) on P4mm BaTiO₃(100)", "family": "junctions of semiconductors and insulators", "design": {"substrate": "BaTiO3", "film": "ZrO2 P4_2/nmc", "fit": 1}, "method": "One abrupt interface between two stoichiometric slabs in vacuum, at 0 K, with the film strained to the substrate. Indices are on the axes of each space group's standard setting. Each crystal was relaxed beforehand in r²SCAN+rVV10 in VASP. The learned potential PET-MAD ranked its faces and endings, and with D3 chose the arrangement, and but for magnetic metals and some other magnets set the film's thinning and inner displacements and each slab's far face, which DFT holds as they are. r²SCAN+rVV10 in our DFT code (PAW, 480 eV, dipole correction) relaxed up to 6 Å on each side of the interface, and the same atoms of each slab alone, for up to three pairs of endings. The values are those of the pair with the highest work of separation less the cost of its two cuts, which is the potential's less what the bare slabs gain in DFT. Band edges are those of the unstrained bulk crystals in HSE06, plus any spin–orbit shift from r²SCAN in VASP, lined up by the atoms' potentials in each slab's middle, and followed to the interface along any field there.", "check_against_measurements": {"summary": "The valence offsets were compared with published measurements on 103 pairs, whatever face was measured, and the conduction offsets on 40, many of them derived from measured gaps. They were 0.91 and 0.93 eV off (root mean square). Half of the valence offsets were within 0.38 eV, but 19 missed by over 1 eV, and the worst by 3.9 eV. Sorted afterwards, those with a face that is said to be made neutral by a partly filled plane, or with a warning of a field, did no better than predicting no change, and those with a gap of over 6 eV were about 1.2 eV off. The work and the dipole are unchecked. About a fifth of the library was added after this comparison: most of its magnets, ordered alloys and semimetals, every crystal of over 24 atoms, and those with Pr, Nd or a noble gas.", "properties": {"valence offset": {"bar": "missed, with a mean error in a change of 0.92 eV, against a bar of 0.35 and 1.76 for predicting no change", "least_change_taken_as_resolved": "0.95 eV"}, "conduction offset": {"bar": "missed, with a mean error in a change of 0.70 eV, against a bar of 0.35 and 1.42 for predicting no change", "least_change_taken_as_resolved": "0.95 eV"}}}, "warnings": ["Nothing tests how far the two crystals would react in time, or whether this interface could be grown. Other faces, endings or oxygen contents can give very different values."], "caution": "Some of these results are doubtful; see the notes after them.", "substrate": {"formula": "BaTiO3", "space_group": "P4mm", "lattice_lengths_A": [3.976, 3.976, 4.038], "face": "(100)", "cells_in_the_ending": 1, "outer_planes_before_relaxing": "TiO₂, BaO at 2.0 Å", "on_the_relaxed_bare_face": "each element's outermost atom lies at a depth of 0.0 Å for O, 0.1 Å for Ti and 1.9 Å for Ba", "hse06_gap_eV": 3.28, "r2scan_rvv10_gap_without_spin_orbit_coupling_eV": 2.21, "spin_orbit_coupling_included": true, "bare_ionisation_energy_eV": 7.44, "bare_electron_affinity_eV": 4.16}, "film": {"formula": "ZrO2", "space_group": "P4_2/nmc", "lattice_lengths_A": [3.596, 3.596, 5.201], "face": "(001)", "cells_in_the_ending": 1, "outer_planes_before_relaxing": "O, Zr at 1.0 Å, O at 2.1 Å, O at 2.6 Å", "on_the_relaxed_bare_face": "each element's outermost atom lies at a depth of 0.0 Å for O and 1.0 Å for Zr", "note": "The lattice lengths are the unstrained crystal's, and the bare levels the strained film's.", "hse06_gap_eV": 5.69, "r2scan_rvv10_gap_without_spin_orbit_coupling_eV": 4.58, "spin_orbit_coupling_included": true, "bare_ionisation_energy_eV": 8.93, "bare_electron_affinity_eV": 3.24}, "fit": "5 cells of ZrO₂(001) on 4 of BaTiO₃(100), with [2-10] along [010], in 64.2 Å² and 205 atoms; the film is strained by +0.4% and −1.1% in the plane and +0.3% along its normal", "values": {"valence_offset_eV": -0.99, "conduction_offset_eV": 1.42, "work_of_separation_J_per_m2": 1.45, "shortest_distance_across_A": 1.92, "interface_dipole_eV": 0.5, "alignment": "straddling (type I), with the lower conduction edge in BaTiO₃ and the higher valence edge in BaTiO₃"}, "standard_errors": {}, "definitions": {"valence_offset_eV": "The film's valence edge less the substrate's.", "conduction_offset_eV": "The film's conduction edge less the substrate's.", "work_of_separation_J_per_m2": "The energy to part the interface into two relaxed slabs, with the film still strained.", "shortest_distance_across_A": "The shortest distance between an atom of the substrate and one of the film.", "interface_dipole_eV": "How far joining raises the film's levels against the substrate's, from where a common vacuum level puts them."}, "search": ["the learned potential PET-MAD, with D3's dispersion, relaxed 32 placings of 2 pairs of endings, and has a work of separation of 1.50 J/m² for this one", "BaTiO₃ ends, before relaxing and in one cell of its face, in TiO₂, BaO at 2.0 Å", "ZrO₂ ends, before relaxing and in one cell of its face, in O, Zr at 1.0 Å, O at 2.1 Å, O at 2.6 Å"], "other_endings": ["in the same DFT with BaTiO₃ ending in BaO, TiO₂ at 2.0 Å, which ranks 1.07 J/m² behind: valence offset −4.54 eV, conduction offset −2.13 eV, dipole +0.57 eV and work of separation 0.37 J/m², with a bare ionisation energy of 3.83 eV for BaTiO₃ and O–Ba nearest across (its joined cell's furthest atom, of O, moved 0.19 Å; less sure, for a field in a slab and next to no gap in the joined cell)"], "bonding": "shortest distance across 1.92 Å (O–Ti, the film's atom first); contacts within 1.17 times their covalent radii and 0.7 Å of both atoms' shortest: O–Ti 6.2 per nm² at 1.92–2.28 Å, Zr–O 4.7 per nm² at 1.99–2.24 Å", "structure": {"cell_A": [[7.952, 0.0, 0.0], [0.0, 8.076, 0.0], [0.0, 0.0, 50.4]], "symbols": "Ba O Ti O O Ba O Ti O O Ba O Ti O O Ba O Ti O O Ba O Ti O O Ba O Ti O O Ba O Ti O O Ba O Ti O O Ba O Ti O O Ba O Ti O O Ba O Ti O O Ba O Ti O O Ba O Ti O O Ba O Ti O O Ba O Ti O O Ba O Ti O O Ba O Ti O O Ba O Ti O O Ba O Ti O O Ba O Ti O O O Zr O O Zr O O Zr O O Zr O O Zr O O Zr O O Zr O O Zr O O Zr O O Zr O O Zr O O Zr O O Zr O O Zr O O Zr O O Zr O O Zr O O Zr O O Zr O O Zr O O Zr O O Zr O O Zr O O Zr O O Zr O O Zr O O Zr O O Zr O O Zr O O Zr O O Zr O O Zr O O Zr O O Zr O O Zr O", "substrate_atoms": 100, "positions_from_the_learned_potential_A": [[0.01, 0.02, 6.58], [1.98, 1.97, 6.53], [2.0, 2.07, 8.43], [1.99, 3.97, 8.44], [7.94, 1.98, 8.45], [0.0, 0.01, 10.49], [1.99, 1.97, 10.47], [1.99, 2.09, 12.45], [1.99, 3.95, 12.45], [0.0, 1.97, 12.45], [0.0, 0.01, 14.43], [1.99, 1.97, 14.43], [1.99, 2.09, 16.42], [1.99, 3.95, 16.42], [0.0, 1.97, 16.42], [0.0, 0.01, 18.41], [1.99, 1.97, 18.41], [1.95, 2.07, 20.38], [2.0, 3.93, 20.37], [0.05, 1.96, 20.4], [0.0, 0.06, 22.41], [2.08, 1.93, 22.36], [1.87, 2.17, 24.32], [2.01, 3.92, 24.15], [0.04, 2.05, 24.28], [0.01, 4.06, 6.58], [1.98, 6.01, 6.53], [2.0, 6.11, 8.43], [1.99, 8.01, 8.44], [7.94, 6.02, 8.45], [0.0, 4.05, 10.49], [1.99, 6.01, 10.47], [1.99, 6.13, 12.45], [1.99, 7.99, 12.45], [0.0, 6.01, 12.45], [0.0, 4.05, 14.43], [1.99, 6.01, 14.43], [1.99, 6.13, 16.42], [1.99, 7.99, 16.42], [0.0, 6.01, 16.42], [0.0, 4.05, 18.41], [1.99, 6.01, 18.41], [2.07, 6.16, 20.42], [2.0, 7.99, 20.4], [7.91, 6.04, 20.45], [0.04, 4.05, 22.27], [2.11, 6.0, 22.4], [1.81, 6.13, 24.38], [1.94, 7.91, 24.28], [7.88, 6.04, 24.04], [3.99, 0.02, 6.58], [5.96, 1.97, 6.53], [5.98, 2.07, 8.43], [5.96, 3.97, 8.44], [3.97, 1.98, 8.45], [3.98, 0.01, 10.49], [5.96, 1.97, 10.47], [5.96, 2.09, 12.45], [5.96, 3.95, 12.45], [3.98, 1.97, 12.45], [3.98, 0.01, 14.43], [5.96, 1.97, 14.43], [5.96, 2.09, 16.42], [5.96, 3.95, 16.42], [3.98, 1.97, 16.42], [3.98, 0.01, 18.41], [5.96, 1.97, 18.41], [5.89, 2.08, 20.42], [5.96, 3.93, 20.42], [4.01, 1.96, 20.39], [3.99, 0.05, 22.58], [5.96, 1.89, 22.4], [6.06, 2.35, 24.39], [5.96, 4.06, 23.98], [4.21, 2.07, 24.7], [3.99, 4.06, 6.58], [5.96, 6.01, 6.53], [5.98, 6.11, 8.43], [5.96, 8.01, 8.44], [3.97, 6.02, 8.45], [3.98, 4.05, 10.49], [5.96, 6.01, 10.47], [5.96, 6.13, 12.45], [5.96, 7.99, 12.45], [3.98, 6.01, 12.45], [3.98, 4.05, 14.43], [5.96, 6.01, 14.43], [5.96, 6.13, 16.42], [5.96, 7.99, 16.42], [3.98, 6.01, 16.42], [3.98, 4.05, 18.41], [5.96, 6.01, 18.41], [5.99, 6.18, 20.41], [5.96, 8.0, 20.36], [3.95, 6.01, 20.35], [3.94, 4.03, 22.34], [5.76, 6.14, 22.38], [6.13, 6.01, 24.32], [5.69, 7.7, 24.85], [3.37, 5.96, 25.44], [6.84, 5.88, 43.87], [7.63, 4.26, 42.92], [1.27, 5.07, 41.97], [6.84, 5.88, 41.25], [0.47, 6.7, 40.26], [1.28, 5.09, 39.26], [6.85, 5.9, 38.66], [7.64, 4.28, 37.65], [1.27, 5.09, 36.6], [6.84, 5.89, 36.08], [0.48, 6.7, 35.03], [1.28, 5.09, 34.0], [6.84, 5.89, 33.47], [7.64, 4.28, 32.43], [1.23, 5.2, 31.43], [6.82, 5.89, 30.94], [0.48, 6.62, 29.86], [1.28, 4.97, 28.88], [6.91, 5.86, 28.43], [7.43, 4.26, 27.25], [0.99, 5.19, 26.26], [0.48, 2.65, 43.87], [1.27, 1.03, 42.92], [2.86, 1.84, 41.97], [0.48, 2.65, 41.25], [2.06, 3.47, 40.26], [2.87, 1.86, 39.26], [0.48, 2.67, 38.66], [1.27, 1.05, 37.65], [2.87, 1.86, 36.6], [0.48, 2.66, 36.08], [2.07, 3.47, 35.03], [2.87, 1.86, 34.0], [0.48, 2.66, 33.47], [1.27, 1.05, 32.43], [2.82, 1.96, 31.43], [0.48, 2.72, 30.88], [2.13, 3.32, 29.78], [2.76, 1.66, 28.8], [0.35, 2.63, 28.28], [1.07, 0.92, 27.45], [2.24, 1.96, 26.19], [3.66, 4.27, 43.87], [4.45, 2.65, 42.92], [6.04, 3.46, 41.97], [3.66, 4.27, 41.25], [5.24, 5.08, 40.26], [6.05, 3.47, 39.26], [3.66, 4.28, 38.66], [4.46, 2.66, 37.65], [6.05, 3.47, 36.6], [3.66, 4.28, 36.08], [5.25, 5.09, 35.03], [6.05, 3.47, 34.0], [3.66, 4.28, 33.47], [4.46, 2.66, 32.43], [6.04, 3.45, 31.39], [3.64, 4.3, 30.77], [5.32, 5.06, 29.84], [5.93, 3.42, 28.79], [3.48, 3.92, 27.9], [4.21, 2.34, 26.85], [6.2, 2.73, 26.28], [5.25, 1.04, 43.87], [6.04, 7.5, 42.92], [7.63, 0.23, 41.97], [5.25, 1.04, 41.25], [6.83, 1.85, 40.26], [7.64, 0.24, 39.26], [5.25, 1.05, 38.66], [6.05, 7.51, 37.65], [7.64, 0.24, 36.6], [5.25, 1.05, 36.08], [6.84, 1.86, 35.03], [7.64, 0.24, 34.0], [5.25, 1.05, 33.47], [6.05, 7.51, 32.43], [7.61, 0.28, 31.4], [5.18, 1.05, 30.68], [6.87, 1.92, 29.87], [7.43, 0.21, 28.84], [4.84, 0.68, 27.74], [6.19, 7.35, 27.04], [7.83, 8.02, 26.27], [2.07, 7.5, 43.87], [2.86, 5.88, 42.92], [4.45, 6.69, 41.97], [2.07, 7.5, 41.25], [3.65, 0.24, 40.26], [4.46, 6.7, 39.26], [2.07, 7.51, 38.66], [2.87, 5.89, 37.65], [4.46, 6.7, 36.6], [2.07, 7.51, 36.08], [3.66, 0.24, 35.03], [4.46, 6.7, 34.0], [2.07, 7.51, 33.47], [2.87, 5.89, 32.43], [4.45, 6.72, 31.33], [2.07, 7.57, 30.82], [3.69, 0.04, 29.67], [4.35, 6.42, 28.64], [1.97, 7.35, 28.24], [2.69, 5.65, 27.29], [6.08, 5.47, 26.16]], "relaxed_positions_A": [[0.01, 0.02, 6.58], [1.98, 1.97, 6.53], [2.0, 2.07, 8.43], [1.99, 3.97, 8.44], [7.94, 1.98, 8.45], [0.0, 0.01, 10.49], [1.99, 1.97, 10.47], [1.99, 2.09, 12.45], [1.99, 3.95, 12.45], [0.0, 1.97, 12.45], [0.0, 0.01, 14.43], [1.99, 1.97, 14.43], [1.99, 2.09, 16.42], [1.99, 3.95, 16.42], [0.0, 1.97, 16.42], [0.0, 0.01, 18.41], [1.99, 1.97, 18.41], [1.95, 2.07, 20.38], [2.0, 3.94, 20.37], [0.04, 1.97, 20.4], [0.0, 0.06, 22.4], [2.08, 1.93, 22.36], [1.88, 2.17, 24.31], [2.01, 3.91, 24.15], [0.04, 2.05, 24.28], [0.01, 4.06, 6.58], [1.98, 6.01, 6.53], [2.0, 6.11, 8.43], [1.99, 8.01, 8.44], [7.94, 6.02, 8.45], [0.0, 4.05, 10.49], [1.99, 6.01, 10.47], [1.99, 6.13, 12.45], [1.99, 7.99, 12.45], [0.0, 6.01, 12.45], [0.0, 4.05, 14.43], [1.99, 6.01, 14.43], [1.99, 6.13, 16.42], [1.99, 7.99, 16.42], [0.0, 6.01, 16.42], [0.0, 4.05, 18.41], [1.99, 6.01, 18.41], [2.07, 6.15, 20.4], [2.0, 7.99, 20.4], [7.91, 6.04, 20.45], [0.04, 4.05, 22.27], [2.11, 6.01, 22.42], [1.81, 6.13, 24.37], [1.95, 7.91, 24.29], [7.87, 6.06, 24.04], [3.99, 0.02, 6.58], [5.96, 1.97, 6.53], [5.98, 2.07, 8.43], [5.96, 3.97, 8.44], [3.97, 1.98, 8.45], [3.98, 0.01, 10.49], [5.96, 1.97, 10.47], [5.96, 2.09, 12.45], [5.96, 3.95, 12.45], [3.98, 1.97, 12.45], [3.98, 0.01, 14.43], [5.96, 1.97, 14.43], [5.96, 2.09, 16.42], [5.96, 3.95, 16.42], [3.98, 1.97, 16.42], [3.98, 0.01, 18.41], [5.96, 1.97, 18.41], [5.9, 2.08, 20.4], [5.96, 3.93, 20.42], [4.01, 1.96, 20.39], [3.99, 0.05, 22.56], [5.96, 1.89, 22.4], [6.06, 2.34, 24.38], [5.95, 4.06, 23.98], [4.21, 2.07, 24.7], [3.99, 4.06, 6.58], [5.96, 6.01, 6.53], [5.98, 6.11, 8.43], [5.96, 8.01, 8.44], [3.97, 6.02, 8.45], [3.98, 4.05, 10.49], [5.96, 6.01, 10.47], [5.96, 6.13, 12.45], [5.96, 7.99, 12.45], [3.98, 6.01, 12.45], [3.98, 4.05, 14.43], [5.96, 6.01, 14.43], [5.96, 6.13, 16.42], [5.96, 7.99, 16.42], [3.98, 6.01, 16.42], [3.98, 4.05, 18.41], [5.96, 6.01, 18.41], [5.99, 6.17, 20.4], [5.96, 8.0, 20.37], [3.94, 6.02, 20.35], [3.94, 4.02, 22.34], [5.76, 6.13, 22.39], [6.12, 6.0, 24.31], [5.68, 7.69, 24.87], [3.37, 5.95, 25.45], [6.82, 5.88, 43.86], [7.62, 4.26, 42.92], [1.26, 5.07, 41.97], [6.82, 5.88, 41.24], [0.45, 6.69, 40.26], [1.26, 5.08, 39.26], [6.83, 5.89, 38.65], [7.62, 4.28, 37.65], [1.26, 5.08, 36.6], [6.83, 5.89, 36.08], [0.47, 6.7, 35.03], [1.26, 5.08, 33.99], [6.83, 5.89, 33.47], [7.62, 4.28, 32.43], [1.23, 5.16, 31.43], [6.81, 5.87, 30.95], [0.46, 6.62, 29.86], [1.28, 4.98, 28.89], [6.9, 5.86, 28.43], [7.41, 4.26, 27.24], [0.98, 5.17, 26.26], [0.46, 2.65, 43.86], [1.26, 1.03, 42.92], [2.85, 1.84, 41.97], [0.46, 2.65, 41.24], [2.05, 3.46, 40.26], [2.85, 1.85, 39.26], [0.47, 2.66, 38.65], [1.26, 1.05, 37.65], [2.85, 1.85, 36.6], [0.47, 2.66, 36.08], [2.06, 3.47, 35.03], [2.85, 1.85, 33.99], [0.47, 2.66, 33.47], [1.26, 1.05, 32.43], [2.82, 1.93, 31.43], [0.47, 2.7, 30.89], [2.11, 3.32, 29.78], [2.74, 1.66, 28.81], [0.35, 2.64, 28.28], [1.07, 0.92, 27.45], [2.24, 1.95, 26.2], [3.64, 4.26, 43.86], [4.44, 2.65, 42.92], [6.03, 3.45, 41.97], [3.64, 4.26, 41.24], [5.23, 5.08, 40.26], [6.03, 3.47, 39.26], [3.65, 4.28, 38.65], [4.44, 2.66, 37.65], [6.03, 3.47, 36.6], [3.65, 4.28, 36.08], [5.24, 5.08, 35.03], [6.03, 3.47, 33.99], [3.65, 4.28, 33.47], [4.44, 2.66, 32.43], [6.04, 3.44, 31.39], [3.64, 4.28, 30.78], [5.31, 5.05, 29.84], [5.92, 3.41, 28.79], [3.48, 3.93, 27.91], [4.21, 2.35, 26.86], [6.2, 2.72, 26.27], [5.23, 1.03, 43.86], [6.03, 7.49, 42.92], [7.62, 0.22, 41.97], [5.23, 1.03, 41.24], [6.82, 1.85, 40.26], [7.62, 0.24, 39.26], [5.24, 1.05, 38.65], [6.03, 7.51, 37.65], [7.62, 0.24, 36.6], [5.24, 1.04, 36.08], [6.83, 1.85, 35.03], [7.62, 0.24, 33.99], [5.24, 1.05, 33.47], [6.03, 7.51, 32.43], [7.6, 0.27, 31.41], [5.18, 1.03, 30.68], [6.85, 1.92, 29.86], [7.44, 0.21, 28.84], [4.84, 0.68, 27.75], [6.18, 7.35, 27.03], [7.84, 7.99, 26.28], [2.05, 7.49, 43.86], [2.85, 5.88, 42.92], [4.44, 6.68, 41.97], [2.05, 7.49, 41.24], [3.64, 0.23, 40.26], [4.44, 6.7, 39.26], [2.06, 7.51, 38.65], [2.85, 5.89, 37.65], [4.44, 6.7, 36.6], [2.06, 7.51, 36.08], [3.65, 0.24, 35.03], [4.44, 6.7, 33.99], [2.06, 7.51, 33.47], [2.85, 5.89, 32.43], [4.44, 6.7, 31.34], [2.06, 7.55, 30.84], [3.67, 0.04, 29.67], [4.33, 6.41, 28.65], [1.97, 7.36, 28.24], [2.68, 5.64, 27.29], [6.07, 5.46, 26.16]], "largest_force_eV_per_A": 0.042}, "notes_on_the_results": {"warnings": ["The joined cell has rearranged, moving an atom of O in BaTiO₃ by 1.2 Å and an atom of O in ZrO₂ by 2.0 Å, and another search could end elsewhere.", "The crystals have begun to react or mix, and the values include that. These atoms have lost at least half of their shortest bonds to their own crystal, and are bonded to the other: 1 O of BaTiO₃ (from Ti to Zr)."]}, "run_times": ["structure search with the learned potential PET-MAD and D3 (205 atoms): 485 s on 16 vCPUs (Intel Xeon).", "r²SCAN+rVV10 potentials and edges of a bulk crystal in our DFT code, 2 runs (5 to 6 atoms): 4 to 7 s each on 16 vCPUs (AMD EPYC, Intel Xeon).", "HSE06 band edges of a bulk crystal in our DFT code, 2 runs (5 to 6 atoms): 6 to 14 s each on 16 vCPUs (AMD EPYC, Intel Xeon).", "r²SCAN+rVV10 relaxation of a slab in our DFT code, 5 runs (100 to 205 atoms): 50 to 717 s each on 16 vCPUs (AMD EPYC).", "r²SCAN+rVV10 single point of a slab in our DFT code, 4 runs (100 to 205 atoms): 49 to 436 s each on 16 vCPUs (AMD EPYC).", "r²SCAN+rVV10 single point of a slab in our DFT code (205 atoms): 299 s on 60 vCPUs (Intel Xeon)."]}